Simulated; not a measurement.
{"material": "C2/c YNbO₄(010) on P-3m1 GeSb₄Te₇(0001)", "family": "junctions of semiconductors and insulators", "design": {"substrate": "GeSb4Te7", "film": "YNbO4", "fit": 1}, "method": "Our DFT code. r²SCAN+rVV10 with PAW at 480 eV and a dipole correction, on two stoichiometric slabs that meet at one interface, in vacuum. A metal's slab is about 12 Å thick, and another's about 18 to 22 Å, or less in the densest crystals. The learned potential PET-MAD, with D3, thins the strained film, relaxes each slab's far face, and searches the placings of a few stored endings. It moves a magnetic metal, and some other magnets, only as a whole, and those thin as a usual metal does. For up to three pairs of endings, DFT then relaxes up to 6 Å on each side of the interface, with the rest of the film rigid, and the same atoms of each slab alone. The values are those of the pair with the highest work of separation less the cost of its two cuts, which is the potential's less what the bare slabs gain in DFT. Band edges are the unstrained bulk crystals' in HSE06, plus spin–orbit shifts from r²SCAN in VASP where an element is as heavy as Cu (in a magnet, only with Se, Br, Te or I). They are lined up by the atoms' potentials in each slab's middle, and followed to the interface along any field there. Where a metal's carriers enter r²SCAN's own bands, they are read just behind the relaxed atoms. The crystals were relaxed once beforehand in VASP's r²SCAN+rVV10, and PET-MAD ranked their faces.", "check_against_measurements": {"summary": "The valence offsets were compared with published measurements on 103 pairs, whatever face was measured, and the conduction offsets on 40, many of them derived from measured gaps. They were 0.91 and 0.93 eV off (root mean square). Half of the valence offsets were within 0.38 eV, but 19 missed by over 1 eV, and the worst by 3.9 eV. Sorted afterwards, those with a face that is said to be made neutral by a partly filled plane, or with a warning of a field, did no better than predicting no change, and those with a gap of over 6 eV were about 1.2 eV off. The work and the dipole are unchecked. About a fifth of the library was added after this comparison: most of its magnets, ordered alloys and semimetals, every crystal of over 24 atoms, and those with Pr, Nd or a noble gas.", "properties": {"valence offset": {"bar": "missed, with a mean error in a change of 0.92 eV, against a bar of 0.35 and 1.76 for predicting no change", "least_change_taken_as_resolved": "0.95 eV"}, "conduction offset": {"bar": "missed, with a mean error in a change of 0.70 eV, against a bar of 0.35 and 1.42 for predicting no change", "least_change_taken_as_resolved": "0.95 eV"}}}, "known_limit": "Our DFT code often warns that a k-mesh, which is shifted off Γ, lacks the crystal's symmetry. For 107 bulk crystals with that warning, the HSE06 gaps were within 0.1 eV of VASP's. Its effect on the slabs is untested.", "no_result": "The band edges of bulk GeSb₄Te₇ couldn't be calculated, so no DFT was run on the interface. The electrons did not reach self-consistency.", "run_times": ["r²SCAN+rVV10 potentials and edges of a bulk crystal in our DFT code, 2 runs (12 atoms): 5 to 17 s each on 16 vCPUs (AMD EPYC).", "HSE06 band edges of a bulk crystal in our DFT code, 2 runs (12 atoms): 24 to 36 s each on 16 vCPUs (AMD EPYC, Intel Xeon).", "structure search with the learned potential PET-MAD and D3 (204 atoms): 547 s on 16 vCPUs (AMD EPYC)."]}